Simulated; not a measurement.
{"series": "Adsorption of OH on metals with adsorbed O, beyond DFT", "what_changes": "the metal, with its usual cover of O", "about": "These values are gathered from the members' own records, and the series may have further members that aren't given here. A pair of members is compared in the methods that have both. The methods disagree on it if two put it in opposite orders, each by more than any stated margin, and it's otherwise too close to tell if one is within that margin. Signs are counted likewise. A percentage is null where the mean size is within the margin. Agreement between methods doesn't show that they're right.", "quantities": [{"quantity": "adsorption energy, in eV", "methods_and_checks": ["Plane-wave PAW DFT, with one adsorbate in a periodic slab's cell. A learned potential proposed the poses, r²SCAN+rVV10 relaxed the best, and the other functionals took its lowest structure, which they relaxed again on metals and left as it was elsewhere, so another form may be lower in them. Each value is for the lowest structure found in which the adsorbate stays whole, counted from the clean slab and the free adsorbate, and is negative for binding. A member that reacted in every start, or in effect in its lowest structure, is missing. Reactions weren't searched for and no barrier was calculated, so a member with no remark on a lower product may be only metastable too. Members can also differ in their cell, as each one's coverage shows, and unlike surfaces in their slab's thickness and in how fully they're ended. The methods beyond DFT are single points on r²SCAN+rVV10's structures. The RPA takes the whole slab and PBEsol's orbitals, and rSE adds renormalised single excitations. A CCSD(T)-corrected value is RPA+rSE's on the slab, or failing that r²SCAN+rVV10's, plus CCSD(T)'s difference from it on a capped cluster."], "members": [{"member": "Mo(110), with half a layer of O in threefold hollows (2×1)", "note": "0.9 per nm²; O bonded to the surface's Mo at 2.10 Å; in r²SCAN+rVV10 its class is unchecked against measurements; in RPA its class is unchecked against measurements", "RPA": -3.85, "r²SCAN+rVV10": -4.28, "rev-vdW-DF2": -4.28, "vdW-DF2": -3.79, "RPBE": -3.58}, {"member": "W(110), with half a layer of O in threefold hollows (2×1)", "note": "0.9 per nm²; O bonded to the surface's W at 2.10 Å; in r²SCAN+rVV10 its class is unchecked against measurements; in RPA its class is unchecked against measurements", "RPA": -3.88, "r²SCAN+rVV10": -4.27, "rev-vdW-DF2": -4.27, "vdW-DF2": -3.75, "RPBE": -3.58}], "agreement": {"margin": 0.05, "all methods": {"on_each_member's_sign": {"agree": 2, "disagree": 0}, "on_each_pair's_order": {"agree": 0, "disagree": 0, "too_close_to_tell": 1}}, "r²SCAN+rVV10 against RPA": {"on_each_member's_sign": {"agree": 2, "disagree": 0}, "on_each_pair's_order": {"agree": 0, "disagree": 0, "too_close_to_tell": 1}, "mean_difference": -0.41, "mean_absolute_difference_as_percent_of_the_mean_size": 10.6, "mean_absolute_difference_in_changes_between_members_as_percent_of_their_mean_size": null}, "rev-vdW-DF2 against RPA": {"on_each_member's_sign": {"agree": 2, "disagree": 0}, "on_each_pair's_order": {"agree": 0, "disagree": 0, "too_close_to_tell": 1}, "mean_difference": -0.41, "mean_absolute_difference_as_percent_of_the_mean_size": 10.6, "mean_absolute_difference_in_changes_between_members_as_percent_of_their_mean_size": null}, "vdW-DF2 against RPA": {"on_each_member's_sign": {"agree": 2, "disagree": 0}, "on_each_pair's_order": {"agree": 0, "disagree": 0, "too_close_to_tell": 1}, "mean_difference": 0.095, "mean_absolute_difference_as_percent_of_the_mean_size": 2.5, "mean_absolute_difference_in_changes_between_members_as_percent_of_their_mean_size": null}, "RPBE against RPA": {"on_each_member's_sign": {"agree": 2, "disagree": 0}, "on_each_pair's_order": {"agree": 0, "disagree": 0, "too_close_to_tell": 1}, "mean_difference": 0.285, "mean_absolute_difference_as_percent_of_the_mean_size": 7.4, "mean_absolute_difference_in_changes_between_members_as_percent_of_their_mean_size": null}}}]}